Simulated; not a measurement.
{"series": "Interstitial O at the 1/2⟨110⟩ 60° dislocation in fcc elements", "what_changes": "the host", "about": "These values are gathered from the members' own records, and the series may have further members that aren't given here. A pair of members is compared in the methods that have both. The methods disagree on it if two put it in opposite orders, each by more than any stated margin, and it's otherwise too close to tell if one is within that margin. Signs are counted likewise. A percentage is null where the mean size is within the margin. Agreement between methods doesn't show that they're right.", "quantities": [{"quantity": "the binding energy at the best place found, in eV (positive for attraction)", "methods_and_checks": ["Plane-wave PAW DFT, on periodic arrays of dislocations 1 to 4 nm apart. PBEsol relaxed the structures, or RPBE those of Fe, Co and Ni, and the other methods are single points. This kind of calculation narrowly missed its check against measurements. r²SCAN gave 9 of 13 bindings within a factor of 1.5 (median error 18%), while H in Al, N in Fe, O in Ta and Ag in Al were 36 to 70% too weak. Differences between like cases had 13 of 16 signs right, but a median error of 53%, where 50% was allowed. That covers only the hosts Al, Fe, Ni, Cu, Ag, Ta and W."], "members": [{"member": "Al", "PBEsol": 0.14, "r²SCAN": 0.21, "RPBE": 0.15}, {"member": "Cu"}, {"member": "Rh"}, {"member": "Ir"}, {"member": "Pt"}, {"member": "Au"}]}]}